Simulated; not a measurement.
{"material": "P-4m2 InGaAs₂(100) [zincblende (110)] on F-43m TiPtSn(100)", "family": "junctions of semiconductors and insulators", "design": {"substrate": "TiPtSn", "film": "InGaAs2", "fit": 1}, "method": "One abrupt interface between two stoichiometric slabs in vacuum, at 0 K, with the film strained to the substrate. Indices are on the axes of each space group's standard setting. Each crystal was relaxed beforehand in r²SCAN+rVV10 in VASP. The learned potential PET-MAD ranked its faces and endings, and with D3 chose the arrangement, and but for magnetic metals and some other magnets set the film's thinning and inner displacements and each slab's far face, which DFT holds as they are. r²SCAN+rVV10 in our DFT code (PAW, 480 eV, dipole correction) relaxed up to 6 Å on each side of the interface, and the same atoms of each slab alone, for up to three pairs of endings. The values are those of the pair with the highest work of separation less the cost of its two cuts, which is the potential's less what the bare slabs gain in DFT. Band edges are those of the unstrained bulk crystals in HSE06, plus any spin–orbit shift from r²SCAN in VASP, lined up by the atoms' potentials in each slab's middle, and followed to the interface along any field there.", "check_against_measurements": {"summary": "The valence offsets were compared with published measurements on 103 pairs, whatever face was measured, and the conduction offsets on 40, many of them derived from measured gaps. They were 0.91 and 0.93 eV off (root mean square). Half of the valence offsets were within 0.38 eV, but 19 missed by over 1 eV, and the worst by 3.9 eV. Sorted afterwards, those with a face that is said to be made neutral by a partly filled plane, or with a warning of a field, did no better than predicting no change, and those with a gap of over 6 eV were about 1.2 eV off. The work and the dipole are unchecked. About a fifth of the library was added after this comparison: most of its magnets, ordered alloys and semimetals, every crystal of over 24 atoms, and those with Pr, Nd or a noble gas.", "properties": {"valence offset": {"bar": "missed, with a mean error in a change of 0.92 eV, against a bar of 0.35 and 1.76 for predicting no change", "least_change_taken_as_resolved": "0.95 eV"}, "conduction offset": {"bar": "missed, with a mean error in a change of 0.70 eV, against a bar of 0.35 and 1.42 for predicting no change", "least_change_taken_as_resolved": "0.95 eV"}}}, "known_limit": "Our DFT code often warns that a k-mesh, which is shifted off Γ, lacks the crystal's symmetry. For 107 bulk crystals with that warning, the HSE06 gaps were within 0.1 eV of VASP's. Its effect on the slabs is untested.", "warnings": ["Under this face, InGaAs₂'s ordered cell has planes with unlike shares of In and Ga, where a random alloy's are alike. So its bare levels and the values belong to this ordering and ending, and needn't be the alloy's.", "InGaAs₂ is a small ordered cell, which stands for a crystal whose mixed atoms are usually disordered. Its gap and band edges may differ from a random one's by a few tenths of an eV.", "Nothing tests how far the two crystals would react in time, or whether this interface could be grown. Other faces, endings or oxygen contents can give very different values."], "caution": "Some of these results are doubtful; see the notes after them.", "substrate": {"formula": "TiPtSn", "space_group": "F-43m", "lattice_lengths_A": [6.178, 6.178, 6.178], "face": "(100)", "cells_in_the_ending": 2, "outer_planes_before_relaxing": "Pt, Ti₂Sn₂ at 1.5 Å", "on_the_relaxed_bare_face": "each element's outermost atom lies at a depth of 0.0 Å for Pt, 1.0 Å for Sn and 1.3 Å for Ti", "hse06_gap_eV": 1.21, "r2scan_rvv10_gap_without_spin_orbit_coupling_eV": 0.99, "spin_orbit_coupling_included": true, "bare_ionisation_energy_eV": 4.84, "bare_electron_affinity_eV": 3.64}, "film": {"formula": "InGaAs2", "space_group": "P-4m2", "lattice_lengths_A": [4.129, 4.129, 5.929], "face": "(100)", "cells_in_the_ending": 1, "outer_planes_before_relaxing": "InAs, GaAs at 2.1 Å", "on_the_relaxed_bare_face": "each element's outermost atom lies at a depth of 0.0 Å for As, 0.6 Å for In and 2.1 Å for Ga", "note": "The lattice lengths are the unstrained crystal's, and the bare levels the strained film's.", "hse06_gap_eV": 0.56, "r2scan_rvv10_gap_without_spin_orbit_coupling_eV": 0.33, "spin_orbit_coupling_included": true, "bare_ionisation_energy_eV": 5.02, "bare_electron_affinity_eV": 4.46}, "fit": "3 cells of InGaAs₂(100) on 4 of TiPtSn(100), with [001] along [001], in 76.3 Å² and 168 atoms; the film is strained by +4.2% and −0.2% in the plane and −1.5% along its normal", "values": {"valence_offset_eV": 0.19, "conduction_offset_eV": -0.46, "work_of_separation_J_per_m2": 1.44, "shortest_distance_across_A": 2.51, "interface_dipole_eV": 0.37, "alignment": "straddling (type I), with the lower conduction edge in InGaAs₂ and the higher valence edge in InGaAs₂"}, "standard_errors": {"work_of_separation_J_per_m2": 0.02, "valence_offset_eV": 0.01, "conduction_offset_eV": 0.01, "interface_dipole_eV": 0.1, "shortest_distance_across_A": 0.02}, "definitions": {"valence_offset_eV": "The film's valence edge less the substrate's.", "conduction_offset_eV": "The film's conduction edge less the substrate's.", "work_of_separation_J_per_m2": "The energy to part the interface into two relaxed slabs, with the film still strained.", "shortest_distance_across_A": "The shortest distance between an atom of the substrate and one of the film.", "interface_dipole_eV": "How far joining raises the film's levels against the substrate's, from where a common vacuum level puts them.", "standard_errors": "Rough allowances for tied endings, a field in a slab, charge in r²SCAN's bands or a semimetal's gap on the k-mesh. They aren't statistical, and leave out the method's own error."}, "search": ["the learned potential PET-MAD, with D3's dispersion, relaxed 32 placings of 2 pairs of endings, and has a work of separation of 1.51 J/m² for this one", "TiPtSn(100) is made neutral by a partly filled outer plane, and ends, before relaxing and in 2 cells of its face, in Pt, Ti₂Sn₂ at 1.5 Å", "InGaAs₂ ends, before relaxing and in one cell of its face, in InAs, GaAs at 2.1 Å", "InGaAs₂'s indices are on its ordered cell's axes, and its (100) is the (110) face of its parent zincblende"], "other_endings": ["in the same DFT with InGaAs₂ ending in GaAs, InAs at 2.1 Å, which ranks 0.05 J/m² behind: valence offset +0.18 eV, conduction offset −0.47 eV, dipole +0.57 eV and work of separation 1.40 J/m², with a bare ionisation energy of 5.23 eV for InGaAs₂ and As–Pt nearest across (its joined cell's furthest atom, of Ga, moved 0.61 Å; less sure, for next to no gap in the joined cell and states deep in a bare slab's gap)", "another pair of endings ties with the first, in this ranking or in the potential's alone, so its values could have come first"], "bonding": "shortest distance across 2.51 Å (As–Pt, the film's atom first); contacts within 1.17 times their covalent radii and 0.7 Å of both atoms' shortest: As–Pt 2.6 per nm² at 2.51–2.66 Å, As–Ti 2.6 per nm² at 2.71–2.83 Å, As–Sn 1.3 per nm² at 2.82 Å, In–Ti 3.9 per nm² at 2.89–3.49 Å, In–Pt 2.6 per nm² at 2.89–2.91 Å, In–Sn 3.9 per nm² at 2.95–3.27 Å", "structure": {"cell_A": [[4.369, 4.369, 0.0], [-8.738, 8.738, 0.0], [0.0, 0.0, 61.44]], "symbols": "Pt Ti Sn Ti Sn Pt Pt Ti Sn Ti Sn Pt Pt Ti Sn Ti Sn Pt Pt Ti Sn Ti Sn Pt Pt Ti Sn Ti Sn Pt Pt Ti Sn Ti Sn Pt Pt Ti Sn Ti Sn Pt Pt Ti Sn Ti Sn Pt Pt Ti Sn Ti Sn Pt Pt Ti Sn Ti Sn Pt Pt Ti Sn Ti Sn Pt Pt Ti Sn Ti Sn Pt Pt Ti Sn Ti Sn Pt Pt Ti Sn Ti Sn Pt Pt Ti Sn Ti Sn Pt Pt Ti Sn Ti Sn Pt Ga As In As Ga As In As Ga As In As Ga As In As Ga As In As Ga As In As Ga As In As Ga As In As Ga As In As Ga As In As Ga As In As Ga As In As Ga As In As Ga As In As Ga As In As Ga As In As Ga As In As Ga As In As", "substrate_atoms": 96, "positions_from_the_learned_potential_A": [[-0.01, 6.55, 6.71], [-6.46, 10.92, 8.0], [-0.01, 4.06, 7.67], [2.08, 6.55, 8.0], [-0.0, 0.3, 7.67], [-2.19, 4.37, 9.4], [2.18, 4.37, 9.4], [-4.37, 4.37, 10.91], [2.19, 6.55, 10.97], [-0.0, 4.37, 10.91], [-6.55, 10.92, 10.97], [0.0, 6.55, 12.48], [0.0, 2.18, 12.48], [2.18, 2.18, 14.03], [0.0, 4.37, 14.03], [2.18, 6.55, 14.03], [0.0, 0.0, 14.03], [-2.18, 4.37, 15.57], [2.18, 4.37, 15.57], [-4.37, 4.37, 17.11], [2.18, 6.55, 17.11], [0.0, 4.37, 17.11], [2.18, 2.18, 17.11], [0.0, 6.55, 18.66], [0.0, 2.18, 18.66], [-2.18, 6.55, 20.2], [0.0, 4.37, 20.2], [-2.18, 2.18, 20.2], [0.0, 0.0, 20.2], [-2.18, 4.37, 21.75], [2.18, 4.37, 21.75], [-4.37, 4.37, 23.29], [2.18, 6.55, 23.29], [0.0, 4.37, 23.29], [2.18, 2.18, 23.29], [0.0, 6.55, 24.84], [0.0, 2.18, 24.84], [-2.17, 6.57, 26.38], [0.03, 4.37, 26.37], [-2.17, 2.19, 26.38], [4.35, 4.36, 26.36], [-2.13, 4.41, 27.9], [2.18, 4.36, 27.93], [0.01, 0.05, 29.39], [2.06, 6.58, 29.46], [-0.02, 4.41, 29.56], [-6.32, 10.9, 29.46], [0.06, 2.16, 30.78], [-4.37, 10.92, 6.71], [-2.09, 6.55, 8.0], [-4.38, 8.43, 7.67], [-2.29, 10.92, 8.0], [-4.37, 4.67, 7.67], [-6.56, 8.74, 9.4], [-2.19, 8.73, 9.4], [-0.0, 0.0, 10.91], [-2.18, 10.92, 10.97], [-4.37, 8.74, 10.91], [-2.18, 6.55, 10.97], [-4.37, 10.92, 12.48], [-4.37, 6.55, 12.48], [-2.18, 6.55, 14.03], [-4.37, 8.74, 14.03], [-2.18, 10.92, 14.03], [-4.37, 4.37, 14.03], [-6.55, 8.74, 15.57], [-2.18, 8.74, 15.57], [-8.74, 8.74, 17.11], [-2.18, 10.92, 17.11], [-4.37, 8.74, 17.11], [-2.18, 6.55, 17.11], [-4.37, 10.92, 18.66], [-4.37, 6.55, 18.66], [2.18, 2.18, 20.2], [-4.37, 8.74, 20.2], [-6.55, 6.55, 20.2], [-4.37, 4.37, 20.2], [-6.55, 8.74, 21.75], [-2.18, 8.74, 21.75], [-8.74, 8.74, 23.29], [-2.18, 10.92, 23.29], [-4.37, 8.74, 23.29], [-2.18, 6.55, 23.29], [-4.37, 10.92, 24.84], [-4.37, 6.55, 24.84], [2.17, 2.18, 26.36], [-4.38, 8.74, 26.37], [-2.19, 10.92, 26.38], [-4.35, 4.37, 26.35], [-6.57, 8.73, 27.9], [-2.2, 8.75, 27.92], [-4.35, 4.38, 29.32], [-2.29, 10.96, 29.52], [-4.35, 8.7, 29.5], [-2.01, 6.55, 29.54], [-4.36, 6.45, 30.77], [0.75, 1.56, 53.98], [-7.32, 8.05, 54.73], [-4.05, 11.31, 52.56], [2.06, 2.86, 52.39], [1.02, 1.83, 50.37], [-7.28, 8.1, 50.43], [-4.07, 11.31, 48.36], [2.04, 2.85, 48.36], [1.02, 1.85, 46.33], [-7.26, 8.13, 46.33], [-4.07, 11.31, 44.3], [2.04, 2.85, 44.3], [1.02, 1.85, 42.26], [-7.26, 8.13, 42.26], [-4.07, 11.31, 40.23], [2.04, 2.85, 40.23], [1.02, 1.85, 38.19], [-7.26, 8.13, 38.19], [-4.04, 11.29, 36.15], [2.07, 2.86, 36.22], [0.99, 1.76, 34.32], [-7.31, 8.07, 34.04], [-4.15, 11.39, 31.85], [1.91, 2.87, 32.33], [-2.16, 4.47, 53.98], [-1.5, 2.22, 54.73], [1.77, 5.49, 52.56], [-0.85, 5.78, 52.39], [-1.9, 4.74, 50.37], [-1.45, 2.27, 50.43], [1.75, 5.48, 48.36], [-0.87, 5.77, 48.36], [-1.9, 4.76, 46.33], [-1.44, 2.31, 46.33], [1.75, 5.48, 44.3], [-0.87, 5.77, 44.3], [-1.9, 4.76, 42.26], [-1.44, 2.31, 42.26], [1.75, 5.48, 40.23], [-0.87, 5.77, 40.23], [-1.9, 4.76, 38.19], [-1.44, 2.31, 38.19], [1.7, 5.47, 36.21], [-0.89, 5.79, 36.14], [-1.83, 4.8, 34.06], [-1.42, 2.35, 34.26], [1.99, 5.53, 32.18], [-0.74, 5.7, 31.97], [-5.07, 7.38, 53.98], [-4.41, 5.13, 54.73], [-1.14, 8.4, 52.56], [-3.77, 8.69, 52.39], [-4.81, 7.65, 50.37], [-4.36, 5.18, 50.43], [-1.16, 8.39, 48.36], [-3.79, 8.68, 48.36], [-4.81, 7.67, 46.33], [-4.35, 5.22, 46.33], [-1.16, 8.39, 44.3], [-3.79, 8.68, 44.3], [-4.81, 7.67, 42.26], [-4.35, 5.22, 42.26], [-1.16, 8.39, 40.23], [-3.79, 8.68, 40.23], [-4.81, 7.67, 38.19], [-4.35, 5.22, 38.19], [-1.16, 8.42, 36.14], [-3.8, 8.68, 36.15], [-4.84, 7.7, 34.11], [-4.28, 5.26, 34.11], [-1.06, 8.49, 32.04], [-3.75, 8.68, 32.12]], "relaxed_positions_A": [[-0.01, 6.55, 6.71], [-6.46, 10.92, 8.0], [-0.01, 4.06, 7.67], [2.08, 6.55, 8.0], [-0.0, 0.3, 7.67], [-2.19, 4.37, 9.4], [2.18, 4.37, 9.4], [-4.37, 4.37, 10.91], [2.19, 6.55, 10.97], [-0.0, 4.37, 10.91], [-6.55, 10.92, 10.97], [0.0, 6.55, 12.48], [0.0, 2.18, 12.48], [2.18, 2.18, 14.03], [0.0, 4.37, 14.03], [2.18, 6.55, 14.03], [0.0, 0.0, 14.03], [-2.18, 4.37, 15.57], [2.18, 4.37, 15.57], [-4.37, 4.37, 17.11], [2.18, 6.55, 17.11], [0.0, 4.37, 17.11], [2.18, 2.18, 17.11], [0.0, 6.55, 18.66], [0.0, 2.18, 18.66], [-2.18, 6.55, 20.2], [0.0, 4.37, 20.2], [-2.18, 2.18, 20.2], [0.0, 0.0, 20.2], [-2.18, 4.37, 21.75], [2.18, 4.37, 21.75], [-4.37, 4.37, 23.29], [2.18, 6.55, 23.29], [0.0, 4.37, 23.29], [2.18, 2.18, 23.29], [0.0, 6.55, 24.84], [0.0, 2.18, 24.84], [-2.17, 6.57, 26.4], [0.02, 4.37, 26.37], [-2.17, 2.2, 26.37], [4.37, 4.37, 26.37], [-2.13, 4.42, 27.9], [2.19, 4.39, 27.9], [-0.02, 0.05, 29.42], [2.02, 6.61, 29.46], [0.02, 4.37, 29.5], [-6.35, 10.93, 29.45], [0.04, 2.15, 30.78], [-4.37, 10.92, 6.71], [-2.09, 6.55, 8.0], [-4.38, 8.43, 7.67], [-2.29, 10.92, 8.0], [-4.37, 4.67, 7.67], [-6.56, 8.74, 9.4], [-2.19, 8.73, 9.4], [0.0, 0.0, 10.91], [-2.18, 10.92, 10.97], [-4.37, 8.74, 10.91], [-2.18, 6.55, 10.97], [-4.37, 10.92, 12.48], [-4.37, 6.55, 12.48], [-2.18, 6.55, 14.03], [-4.37, 8.74, 14.03], [-2.18, 10.92, 14.03], [-4.37, 4.37, 14.03], [-6.55, 8.74, 15.57], [-2.18, 8.74, 15.57], [-8.74, 8.74, 17.11], [-2.18, 10.92, 17.11], [-4.37, 8.74, 17.11], [-2.18, 6.55, 17.11], [-4.37, 10.92, 18.66], [-4.37, 6.55, 18.66], [2.18, 2.18, 20.2], [-4.37, 8.74, 20.2], [-6.55, 6.55, 20.2], [-4.37, 4.37, 20.2], [-6.55, 8.74, 21.75], [-2.18, 8.74, 21.75], [-8.74, 8.74, 23.29], [-2.18, 10.92, 23.29], [-4.37, 8.74, 23.29], [-2.18, 6.55, 23.29], [-4.37, 10.92, 24.84], [-4.37, 6.55, 24.84], [2.18, 2.19, 26.37], [-4.37, 8.74, 26.39], [-2.19, 10.92, 26.4], [-4.35, 4.37, 26.36], [-6.56, 8.74, 27.91], [-2.18, 8.77, 27.93], [-4.35, 4.49, 29.33], [-2.32, 10.99, 29.56], [-4.37, 8.74, 29.54], [-1.97, 6.56, 29.57], [-4.34, 6.53, 30.73], [0.7, 1.46, 54.04], [-7.37, 7.95, 54.79], [-4.1, 11.22, 52.62], [2.01, 2.77, 52.45], [0.96, 1.73, 50.43], [-7.33, 8.0, 50.49], [-4.12, 11.21, 48.42], [1.99, 2.76, 48.42], [0.97, 1.76, 46.39], [-7.31, 8.04, 46.39], [-4.12, 11.21, 44.35], [1.99, 2.76, 44.35], [0.97, 1.76, 42.32], [-7.31, 8.04, 42.32], [-4.12, 11.21, 40.29], [1.99, 2.76, 40.29], [0.97, 1.76, 38.25], [-7.31, 8.04, 38.25], [-4.09, 11.19, 36.2], [2.02, 2.77, 36.29], [0.87, 1.67, 34.42], [-7.33, 8.01, 34.13], [-4.19, 11.4, 31.92], [1.84, 2.69, 32.44], [-2.21, 4.38, 54.04], [-1.55, 2.13, 54.79], [1.72, 5.4, 52.62], [-0.91, 5.68, 52.45], [-1.95, 4.64, 50.43], [-1.5, 2.18, 50.49], [1.7, 5.39, 48.42], [-0.93, 5.67, 48.42], [-1.95, 4.67, 46.39], [-1.49, 2.21, 46.39], [1.7, 5.39, 44.35], [-0.93, 5.67, 44.35], [-1.95, 4.67, 42.32], [-1.49, 2.21, 42.32], [1.7, 5.39, 40.29], [-0.93, 5.67, 40.29], [-1.95, 4.67, 38.25], [-1.49, 2.21, 38.25], [1.62, 5.38, 36.27], [-0.97, 5.69, 36.17], [-1.9, 4.7, 34.05], [-1.53, 2.24, 34.3], [2.1, 5.35, 32.13], [-0.76, 5.59, 31.93], [-5.12, 7.29, 54.04], [-4.46, 5.04, 54.79], [-1.19, 8.31, 52.62], [-3.82, 8.6, 52.45], [-4.86, 7.56, 50.43], [-4.42, 5.09, 50.49], [-1.21, 8.3, 48.42], [-3.84, 8.58, 48.42], [-4.86, 7.58, 46.39], [-4.4, 5.12, 46.39], [-1.21, 8.3, 44.35], [-3.84, 8.58, 44.35], [-4.86, 7.58, 42.32], [-4.4, 5.12, 42.32], [-1.21, 8.3, 40.29], [-3.84, 8.58, 40.29], [-4.86, 7.58, 38.25], [-4.4, 5.12, 38.25], [-1.19, 8.33, 36.18], [-3.83, 8.58, 36.22], [-4.85, 7.66, 34.15], [-4.33, 5.2, 34.18], [-1.0, 8.52, 32.01], [-3.74, 8.67, 32.18]], "largest_force_eV_per_A": 0.061}, "notes_on_the_results": {"warnings": ["Alone, the slab of TiPtSn has states deep in its gap, as a face that isn't fully reconstructed does. Its bare levels, the dipole and the work may therefore be far from a real surface's, and so may the line-up where the crystals hardly bond.", "The joined cell has next to no gap in r²SCAN, so the offsets depend on how the states there are filled."]}, "run_times": ["structure search with the learned potential PET-MAD and D3 (168 atoms): 215 s on 16 vCPUs (AMD EPYC).", "r²SCAN+rVV10 potentials and edges of a bulk crystal in our DFT code, 2 runs (3 to 4 atoms): 5 to 6 s each on 16 vCPUs (AMD EPYC).", "HSE06 band edges of a bulk crystal in our DFT code, 2 runs (3 to 4 atoms): 7 to 8 s each on 16 vCPUs (AMD EPYC).", "r²SCAN+rVV10 relaxation of a slab in our DFT code, 5 runs (72 to 168 atoms): 58 to 1,383 s each on 16 vCPUs (Intel Xeon).", "r²SCAN+rVV10 single point of a slab in our DFT code, 5 runs (72 to 168 atoms): 50 to 317 s each on 16 vCPUs (Intel Xeon)."]}